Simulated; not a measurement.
{"property": "how strain changes a point defect's energies", "host": "monoclinic HfO2", "formula": "HfO2", "defect": "C on a site of O paired with a vacancy of O", "symbol": "C_O–v_O", "method": "Plane-wave PAW DFT, in a supercell of 144 sites with one k-point away from Γ, Gaussian smearing of 0.01 eV and no symmetry, at 0 K and without vibrations, dispersion or spin–orbit coupling. Each charge starts from its own lowest site, structure and spin, which a search of many sites, rebonded shapes and random moves had found in r²SCAN and HSE06, without strain and with an older build. HSE06 relaxed the atoms to 0.005 eV/Å without strain, and to 0.01 at each strain of the series. DD-r²SCAN and r²SCAN each moved the atoms again, without strain. Each method has its own lattice and elastic constants, and its cutoff's middle is 510 eV in HSE06, 570 eV in DD-r²SCAN and 570 eV in r²SCAN. DD-r²SCAN is a dielectric-dependent global hybrid on r²SCAN, whose 22.0% of exact exchange is the inverse of r²SCAN's optical permittivity. Each relaxed cell was searched for lower electronic states, with an open shell's net spin held. A strained one starts from the unstrained structure and magnetic order, so another form may come lower under strain. Dipoles come from the stress less the perfect supercell's, averaged over the defect's own symmetry. Charged formation energies have Kumagai and Oba's correction, with r²SCAN's static permittivity and its slope in the strain. Their dipoles take the band edge's own slope, in place of the program's estimated offset.", "known_error": "Against measurements, and as a share of their mean size, HSE06 missed the volumes of 12 dopants in Si, Ge, GaAs and diamond by 20% on average, the pressure shifts of 16 levels in Si, Ge, GaAs and InP by 19%, and the traceless dipoles of 6 defects in Si and diamond by 26%, with every clear sign right. Most of those levels' shifts are largely the band's own. No other host was checked, and so no oxide or nitride.", "definitions": "Strain and stress are positive in tension. The conventional cell's a lies along x and its b in the plane of x and y, and tensors are listed as xx, yy, zz, yz, xz and xy. The elastic dipole is minus the formation energy's slope in the strain, with the atoms' chemical potentials fixed. The relaxation volume is that energy's slope in the pressure, where 1 Å³ is 6.24 meV/GPa. It's the crystal's change of volume at a fixed number of sites. An atom's listed neighbours are only its nearest, and may leave out bonds that are over about a tenth longer. So these volumes and the series leave out the new site that a vacancy's atom may take elsewhere, which its formation volume and enthalpy would include. A charged defect's values depend on where its electrons go, and have the Fermi level tied to the valence band's top unless they name the conduction band. Where a strain splits either edge, dipoles and slopes take its mean, while the series takes the highest valence state and the lowest conduction one. Under biaxial strain the crystal is a film on the named plane with a free face, and under uniaxial stress a bar along the named direction with free sides, both by linear elasticity. The values hold only for the printed form and its copies under the host's symmetry. Any form on an unlike site or along an unlike bond wasn't strained, though it can lie close in energy and have slopes of the other sign.", "notes": ["By the search it can also take the charge +4, +6 and +8, at which it wasn't strained.", "All the methods share a supercell and k-point that needn't have the host's symmetry. Where an unpaired electron has nearly equal orbitals to choose from, that can pick one or turn the dipole."], "host_crystal": {"space_group": "P2_1/c", "a_b_c_Å": {"HSE06": [5.127, 5.174, 5.302], "DD-r²SCAN": [5.102, 5.164, 5.274], "r²SCAN": [5.113, 5.182, 5.295]}, "β_in_HSE06_degrees": 99.6, "volume_per_atom_Å3": {"HSE06": 11.56, "DD-r²SCAN": 11.42, "r²SCAN": 11.53}, "bulk_modulus_GPa": {"HSE06": 209, "DD-r²SCAN": 202, "r²SCAN": 195}, "elastic_constants_in_HSE06_GPa": {"C11": 358, "C12": 180, "C13": 107, "C15": 45, "C22": 421, "C23": 174, "C25": -9, "C33": 305, "C35": 2, "C44": 97, "C46": -11, "C55": 101, "C66": 141}, "band_gap_eV": {"HSE06": 5.72, "DD-r²SCAN": 6.59, "r²SCAN": 4.59}, "gap_under_pressure_meV_per_GPa": {"HSE06": 0.4, "DD-r²SCAN": 7.8, "r²SCAN": 5.4}, "dipole_to_add_per_unit_charge_for_the_conduction_band_in_HSE06_eV": [0.9, 1.7, -2.1, 0.0, -2.7, 0.0]}, "states": [{"charge": 0, "net_spin_μB": 0, "structure_in_HSE06": {"point_group_within_0.1_Å": "1", "in_words": "One C has 4 Hf at 2.08 to 2.24 Å, and lies 0.37 Å from a site of O, which in the perfect crystal has 4 neighbours at a mean 2.20 Å. A site of O, which in the perfect crystal has 3 neighbours at a mean 2.08 Å, is empty, with 3 Hf at 2.26 to 2.30 Å from its middle.", "nearest_atoms_Å": ["C 0.98 0.23 0.40", "Hf -0.20 -0.92 1.66", "Hf 0.34 1.44 -1.20", "Hf 2.30 -1.21 -0.63", "Hf 1.91 1.67 1.85", "Hf -2.89 -1.40 -0.71"]}, "Bader_charges_and_volumes_in_HSE06": "C -2.06 e and 18.0 Å³; the perfect host's Hf +2.77 e and 9.8 Å³; the perfect host's O -1.39 e and 12.5 Å³", "elastic_dipole_eV": {"HSE06": [5.1, 4.8, 6.0, -1.2, -1.3, 1.9], "DD-r²SCAN": [6.1, 5.0, 7.9, -1.2, -1.6, 1.8], "r²SCAN": [5.7, 4.7, 6.9, -1.2, -1.5, 1.8]}, "relaxation_volume_Å3": {"HSE06": 4.4, "DD-r²SCAN": 5.9, "r²SCAN": 5.4}, "slopes_of_the_formation_energy": {"meV_per_%_of_biaxial_strain": {"(0 0 1)": {"HSE06": -47, "DD-r²SCAN": -41, "r²SCAN": -42}}, "meV_per_%_of_strain_under_uniaxial_stress": {"[1 0 0]": {"HSE06": -31, "DD-r²SCAN": -44, "r²SCAN": -40}}}}, {"charge": -1, "net_spin_μB": 1, "structure_in_HSE06": {"point_group_within_0.04_Å": "1", "in_words": "One C has 4 Hf at 2.09 to 2.17 Å, and lies 0.21 Å from a site of O, which in the perfect crystal has 4 neighbours at a mean 2.20 Å. A site of O, which in the perfect crystal has 3 neighbours at a mean 2.08 Å, is empty, with 3 Hf at 2.13 to 2.20 Å from its middle. The largest moments, in μB, are 0.33 on Hf, 0.18 on Hf and 0.18 on Hf.", "nearest_atoms_Å": ["C 1.06 0.23 0.42", "Hf -0.29 -0.89 1.55", "Hf 0.21 1.34 -1.16", "Hf -2.84 -1.35 -0.70", "Hf 2.25 -1.22 -0.65", "Hf 1.84 1.66 1.85"]}, "Bader_charges_and_volumes_in_HSE06": "C -2.08 e and 16.6 Å³", "elastic_dipole_eV": {"HSE06": [7.9, 3.7, 4.5, -0.5, -2.0, -0.1], "DD-r²SCAN": [9.4, 3.9, 7.3, -0.6, -2.5, -0.3], "r²SCAN": [8.7, 3.6, 6.3, -0.5, -2.3, -0.3]}, "relaxation_volume_Å3": {"HSE06": 4.7, "DD-r²SCAN": 6.8, "r²SCAN": 6.3}, "relaxation_volume_with_the_Fermi_level_at_the_conduction_band_Å3": {"HSE06": 4.7, "DD-r²SCAN": 5.6, "r²SCAN": 5.4}, "slopes_of_the_formation_energy": {"meV_per_%_of_biaxial_strain": {"(0 0 1)": {"HSE06": -81, "DD-r²SCAN": -70, "r²SCAN": -69}}, "meV_per_%_of_strain_under_uniaxial_stress": {"[1 0 0]": {"HSE06": -69, "DD-r²SCAN": -86, "r²SCAN": -78}}}}, {"charge": -2, "net_spin_μB": 0, "structure_in_HSE06": {"point_group_within_0.1_Å": "1", "in_words": "One C has 4 Hf at 2.08 to 2.15 Å, and lies on a site of O, which in the perfect crystal has 4 neighbours at a mean 2.20 Å. A site of O, which in the perfect crystal has 4 neighbours at a mean 2.20 Å, is empty, with 4 Hf at 2.12 to 2.23 Å from its middle.", "nearest_atoms_Å": ["C 0.25 -1.21 0.08", "Hf 0.89 0.15 1.52", "Hf 1.32 2.29 -1.05", "Hf -0.84 -0.27 -1.48", "Hf -1.27 -2.34 1.06", "Hf 1.29 -2.74 -1.02", "Hf -1.31 2.75 1.11"]}, "Bader_charges_and_volumes_in_HSE06": "C -2.03 e and 15.5 Å³", "elastic_dipole_eV": {"HSE06": [14.1, 2.4, 4.0, 1.0, -0.2, -0.4], "DD-r²SCAN": [15.9, 2.4, 7.1, 1.0, -0.6, -0.4], "r²SCAN": [14.7, 2.1, 5.8, 1.0, -0.3, -0.4]}, "relaxation_volume_Å3": {"HSE06": 6.1, "DD-r²SCAN": 8.5, "r²SCAN": 7.7}, "relaxation_volume_with_the_Fermi_level_at_the_conduction_band_Å3": {"HSE06": 6.0, "DD-r²SCAN": 6.0, "r²SCAN": 5.9}, "slopes_of_the_formation_energy": {"meV_per_%_of_biaxial_strain": {"(0 0 1)": {"HSE06": -128, "DD-r²SCAN": -117, "r²SCAN": -114}}, "meV_per_%_of_strain_under_uniaxial_stress": {"[1 0 0]": {"HSE06": -127, "DD-r²SCAN": -148, "r²SCAN": -136}}}}], "levels": [{"transition": "(0/-1)", "above_the_valence_band_eV": {"HSE06": 4.54, "DD-r²SCAN": 4.98, "r²SCAN": 3.74}, "growth_of_its_distance_from_the_valence_band_meV_per_GPa": {"HSE06": 2, "DD-r²SCAN": 6, "r²SCAN": 5}, "growth_of_its_distance_from_the_conduction_band_meV_per_GPa": {"HSE06": -2, "DD-r²SCAN": 2, "r²SCAN": 0}}, {"transition": "(-1/-2)", "notes": ["These charges' lowest forms are different centres, on unlike sites, along unlike axes or with their parts exchanged. So this level and its shifts hold only if the defect can move from one to the other."], "above_the_valence_band_eV": {"HSE06": 4.83, "DD-r²SCAN": 5.42, "r²SCAN": 4.08}, "growth_of_its_distance_from_the_valence_band_meV_per_GPa": {"HSE06": 8, "DD-r²SCAN": 10, "r²SCAN": 9}, "growth_of_its_distance_from_the_conduction_band_meV_per_GPa": {"HSE06": -8, "DD-r²SCAN": -3, "r²SCAN": -3}}], "agreement_of_the_methods": "Each of the defect's volumes and slopes has 3 methods. Of the 14 that aren't close to zero, they agree on every sign, and their range is a median 19% of the largest size. They agree on the order of the charges' volumes.", "series_in_HSE06": {"hydrostatic_pressure": {"volume_change_%": [-1.5, 0.0, 1.5], "pressure_GPa": [3.05, 0.0, -3.16], "band_gap_eV": [5.732, 5.718, 5.723], "charge_0": {"change_in_formation_energy_meV": [95, 0, -80], "mean_distance_from_C_to_its_4_nearest_Hf_Å": [2.146, 2.158, 2.171], "mean_distance_from_an_empty_site_of_O_to_its_neighbours_Å": [2.263, 2.277, 2.293]}, "charge_-1": {"change_in_formation_energy_meV": [109, 0, -80], "mean_distance_from_C_to_its_4_nearest_Hf_Å": [2.119, 2.13, 2.142], "mean_distance_from_an_empty_site_of_O_to_its_neighbours_Å": [2.148, 2.161, 2.177]}, "charge_-2": {"change_in_formation_energy_meV": [139, 0, -105], "mean_distance_from_C_to_its_4_nearest_Hf_Å": [2.111, 2.121, 2.13], "mean_distance_from_an_empty_site_of_O_to_its_neighbours_Å": [2.159, 2.174, 2.19]}, "(0/-1)_above_the_valence_band_eV": [4.557, 4.543, 4.543], "(-1/-2)_between_different_centres_above_the_valence_band_eV": [4.862, 4.832, 4.807]}, "biaxial_strain_on_(0 0 1)": {"strain_%": [-2.0, -1.0, 0.0, 1.0, 2.0], "stress_GPa": [-8.91, -4.41, 0.0, 4.24, 8.28], "volume_change_per_unit_strain": 1.08, "band_gap_eV": [5.882, 5.782, 5.718, 5.67, 5.63], "rise_of_the_valence_top_beyond_its_mean_slope_meV": [-37, -8, 0, -7, -28], "charge_0": {"change_in_formation_energy_meV": [70, 41, 0, -53, -118], "mean_distance_from_C_to_its_4_nearest_Hf_Å": [2.146, 2.152, 2.158, 2.165, 2.172], "mean_distance_from_an_empty_site_of_O_to_its_neighbours_Å": [2.246, 2.261, 2.277, 2.293, 2.311]}, "charge_-1": {"change_in_formation_energy_meV": [168, 81, 0, -80, -161], "mean_distance_from_C_to_its_4_nearest_Hf_Å": [2.117, 2.123, 2.13, 2.137, 2.145], "mean_distance_from_an_empty_site_of_O_to_its_neighbours_Å": [2.126, 2.143, 2.161, 2.18, 2.199]}, "charge_-2": {"change_in_formation_energy_meV": [290, 136, 0, -124, -238], "mean_distance_from_C_to_its_4_nearest_Hf_Å": [2.112, 2.116, 2.121, 2.125, 2.13], "mean_distance_from_an_empty_site_of_O_to_its_neighbours_Å": [2.155, 2.164, 2.174, 2.185, 2.195]}, "(0/-1)_above_the_valence_band_eV": [4.641, 4.583, 4.543, 4.516, 4.5], "(-1/-2)_between_different_centres_above_the_valence_band_eV": [4.954, 4.886, 4.832, 4.788, 4.754]}, "uniaxial_stress_along_[1 0 0]": {"strain_%": [-1.0, 0.0, 1.0], "stress_GPa": [-2.48, 0.0, 2.59], "volume_change_per_unit_strain": 0.49, "band_gap_eV": [5.737, 5.718, 5.7], "charge_0": {"change_in_formation_energy_meV": [31, 0, -31], "mean_distance_from_C_to_its_4_nearest_Hf_Å": [2.157, 2.158, 2.16], "mean_distance_from_an_empty_site_of_O_to_its_neighbours_Å": [2.273, 2.277, 2.282]}, "charge_-1": {"change_in_formation_energy_meV": [70, 0, -67], "mean_distance_from_C_to_its_4_nearest_Hf_Å": [2.128, 2.13, 2.132], "mean_distance_from_an_empty_site_of_O_to_its_neighbours_Å": [2.157, 2.161, 2.167]}, "charge_-2": {"change_in_formation_energy_meV": [130, 0, -127], "mean_distance_from_C_to_its_4_nearest_Hf_Å": [2.12, 2.121, 2.122], "mean_distance_from_an_empty_site_of_O_to_its_neighbours_Å": [2.172, 2.174, 2.177]}, "(0/-1)_above_the_valence_band_eV": [4.581, 4.543, 4.506], "(-1/-2)_between_different_centres_above_the_valence_band_eV": [4.892, 4.832, 4.772]}}, "run_times": ["HSE06 relaxation and search for lower states of the perfect supercell, in the DFT code (144 atoms): 42 s on one H200.", "HSE06 relaxation and search for lower states, in the DFT code, 2 runs (143 atoms): 38 to 42 s each on one H200.", "HSE06 relaxations and searches for lower states under strain of the perfect supercell, in the DFT code, 2 runs (144 atoms): 76 to 92 s each on one H200.", "HSE06 relaxations and searches for lower states under strain of the perfect supercell, in the DFT code (144 atoms): 138 s on one H100.", "HSE06 relaxations and searches for lower states under strain, in the DFT code, 3 runs (143 atoms): 229 to 301 s each on one H200.", "HSE06 relaxation and search for lower states, in the DFT code (143 atoms): 57 s on one H100.", "DD-r²SCAN relaxation and search for lower states of the perfect supercell, in the DFT code (144 atoms): 56 s on one H200.", "DD-r²SCAN relaxation and search for lower states, in the DFT code, 3 runs (143 atoms): 59 to 66 s each on one H200.", "r²SCAN relaxation and search for lower states of the perfect supercell, in the DFT code (144 atoms): 178 s on 16 vCPUs (AMD EPYC).", "r²SCAN relaxation and search for lower states, in the DFT code, 3 runs (143 atoms): 216 to 401 s each on 16 vCPUs (AMD EPYC, Intel Xeon)."]}